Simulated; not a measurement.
{"reaction": "Ir(acac) + CH4 → IrH(acac)(CH3)", "what": "Oxidative addition in the gas: the metal inserts into the C–H bond of CH4.", "abbreviations": {"acac": "acetylacetonate, C5H7O2"}, "about": "One reaction of two uncharged molecules in the gas. The first is a precursor for atomic layer or chemical vapour deposition, a fragment of one or the product of its earlier exchanges, and the other a co-reactant, etchant, by-product or radical that it may meet. Such reactions run where doses overlap, and are only analogues of those on a surface. The reaction was listed by rule, so the same pair may react faster in another way, and its molecules may never have been made. Each is taken as a monomer, though some, such as BH3 and many of Al's, dimerise. Formulas show which atoms are joined, and no multiple bonds.", "method": {"program": "PySCF 2.15.1, in Gaussian basis sets with density fitting. Elements beyond Kr have scalar-relativistic core potentials, and lighter ones no relativity.", "search": "The learned potential OrbMol-v2 searched each molecule's shapes, conformers and spins. It sought the path from random guesses with the bonds half made, and by drawing the free molecules together, and followed each saddle down on both sides. Isomers of one complex are taken to interconvert freely.", "structures": "The lowest few forms of each molecule and the lowest path's saddles were relaxed in ωB97X-D3(BJ), in def2-TZVP with def2-SVP on C and H. So were that path's intermediates, and the reactants' complex and the deepest one where the potential binds them by over 34 kJ/mol, in one whole spin. That functional also gave the harmonic vibrations (by finite differences), the dipoles, the Mayer bond orders and the Hirshfeld charges, whose free atoms are spherical, spin-restricted Hartree–Fock ones.", "energies": "Single points on those structures in def2-TZVPD, with no counterpoise correction. ωB97M-V is the main method, and each molecule has the spin that is lowest in it. Open shells are unrestricted, and so is a singlet saddle, pair's complex or molecule with a partly filled d shell, where ωB97X-D3(BJ) finds that lower. Those states were tested for stability only in that functional, from which the others start. The d⁰ molecules of Cr, Ru and Os were tested too, unless a doubt says otherwise, but are taken as open shells only where all four functionals prefer that by 8 kJ/mol or more, since exact exchange favours it. Other singlet molecules are restricted and untested. r²SCAN has no exact exchange, and usually puts barriers too low. Spin–orbit coupling is left out, but for the levels of free O, OH and halogen atoms, which are from separate first-order PBE0 runs in our DFT code.", "CCSD(T)": "On restricted Hartree–Fock orbitals with a frozen core, in def2-TZVPP, plus MP2's change on going to def2-QZVPP. It isn't extrapolated to a complete basis. Transition metals' outer s and p shells, and the d shells of Ga to Br and In to I, are correlated in these valence bases with no counterpoise correction, which overbinds their saddles and complexes (by up to 26 kJ/mol, or 39%, in a few tests in MP2).", "thermal_terms": "Ideal gases at 1 bar, of rigid rotors with unscaled harmonic vibrations, each in one conformer. The entropy of modes under about 100 cm⁻¹ is damped by Grimme's formula. All the methods share these terms.", "rates": "Transition-state theory from the free reactants over each saddle, with Eckart's tunnelling. That is in series with their meeting, as hard spheres 5 Å across, and with the products' parting, by detailed balance with such a meeting (or for a single product, with its falling apart at kT/h). They're forward rates, in the limit of high pressure, with any complex in a steady state. An error of 10 kJ/mol changes one eightfold at 300 °C. The shared entropies' error can be tenfold too, and isn't in the spread."}, "known_errors": ["Against measurements on small molecules, ωB97M-V missed three of our five marks. Its reaction enthalpies are off by 7 kJ/mol on average (8%) in 27 cases with no transition metal, which passed, and by 20 (24%) in 14 with one, which missed. Its 16 rates of abstraction are off threefold on average, which passed. Its 12 other rates are off twentyfold, and their changes between like cases by 106%, which missed. The worst are its only two of transition metals: Ti(NMe2)4 with NH3 is ten million times too slow, for no known reason, and Fe(CO)4 with H2, which changes spin, 20,000 times too fast. Its 20 activation energies are off by 7 kJ/mol (42%), which missed. In that order CCSD(T), which lacks that Ti case, is off by 6%, 16%, elevenfold, eightfold and 21%. Four more cases have no calculated rate. Nearly all the rates are of silanes and germanes, and none is of Mo, W, Ru, Rh or Ir, nor of an exchange between centres, a silylation, an addition to an oxo or a transfer of O.", "In 47 random cases with a rate, most of them small, a separate search from other random starts gave one over ten times higher in 1 (2%), by 300,000 times, and over ten times lower in 2.", "DFT refines only the potential's lowest saddle for a stage, unless that fails. "], "molecules": {"Ir(acac)": {"spin": "singlet", "charges_e": ["Ir +0.05"], "dipole_D": 2.35, "symmetry_number": 2}, "CH4": {"spin": "singlet", "reacting_bonds": ["C–H 1.10 Å, order 1.00"], "dipole_D": 0.0, "symmetry_number": 12}, "IrH(acac)(CH3)": {"spin": "singlet", "reacting_bonds": ["Ir–C 1.90 Å, order 1.26", "Ir–H 1.57 Å, order 0.96"], "charges_e": ["Ir +0.14"], "dipole_D": 3.38, "symmetry_number": 1}}, "the_parted_bond_in_the_product": "C–H 2.46 Å, order 0.00", "reaction_enthalpy_at_298_K_kJ_mol": {"ωB97M-V": -141.7, "PW6B95-D3(BJ)": -130.6, "PBE0-D3(BJ)": -142.2, "r²SCAN-D4": -152.4, "CCSD(T)": -154.7, "range": "24.1 kJ/mol, 17% of their mean size", "signs": "agree"}, "of_which_zero_point_kJ_mol": -1.1, "reaction_entropy_at_298_K_J_mol_K": -131.2, "ωB97M-V_reaction_free_energy_at_1_bar_kJ_mol": {"100 °C": -92.5, "200 °C": -79.1, "300 °C": -66.0, "400 °C": -53.1}, "paths": [{"whole_spin": "singlet", "tries": 88, "path": "The lowest found. A lower one may exist.", "stages": [{"no_barrier": "On the potential the free reactants can fall together into an intermediate with both the old and the new bonds with no barrier. ωB97X-D3(BJ) single points at 22 places on that approach, from +4 to -77 kJ/mol over those molecules in their lowest spins, show none over 4 kJ/mol, though one between two of them wouldn't show, and that functional and basis tend to bind more than ωB97M-V does."}, {"imaginary_mode_cm-1": "344i", "enthalpy_over_the_free_reactants_at_298_K_kJ_mol": {"ωB97M-V": -79.7, "PW6B95-D3(BJ)": -73.1, "PBE0-D3(BJ)": -85.8, "r²SCAN-D4": -86.3, "CCSD(T)": -86.5, "range": "13.4 kJ/mol, 16% of their mean size", "signs": "agree"}, "of_which_zero_point_kJ_mol": -1.4, "entropy_at_298_K_J_mol_K": -127.1, "parting": ["C–H 1.33 Å, order 0.46"], "forming": ["Ir–C 2.20 Å, order 0.57", "Ir–H 1.62 Å, order 0.57"], "charge_on_the_first_reactants_atoms_e": -0.03, "structure_Å": "Ir 0.00 0.00 0.00; C -3.11 -2.77 0.99; H -3.19 -3.53 1.78; H -3.94 -2.05 1.09; H -3.21 -3.26 0.01; C -1.80 -2.03 1.05; O -1.65 -1.14 0.15; C -0.86 -2.34 2.05; H -1.13 -3.12 2.76; C 0.40 -1.74 2.22; C 1.30 -2.20 3.34; H 1.53 -1.35 4.00; H 0.84 -3.01 3.94; H 2.25 -2.56 2.92; O 0.92 -0.81 1.51; C 1.88 0.95 -0.64; H 2.47 0.02 -0.60; H 2.49 1.73 -0.16; H 0.92 1.32 0.21; H 1.71 1.26 -1.68"}], "lowest_complexes_found": [{"what": "an intermediate with both the old and the new bonds", "enthalpy_over_the_free_reactants_at_298_K_kJ_mol": {"ωB97M-V": -76.6, "PW6B95-D3(BJ)": -71.6, "PBE0-D3(BJ)": -79.8, "r²SCAN-D4": -78.9, "range": "8.2 kJ/mol, 11% of their mean size", "signs": "agree"}, "entropy_at_298_K_J_mol_K": -122.6, "parting": ["C–H 1.19 Å, order 0.69"], "forming": ["Ir–C 2.34 Å, order 0.33", "Ir–H 1.75 Å, order 0.35"], "charge_on_the_first_reactants_atoms_e": -0.07}]}], "rates": {"°C": [100, 200, 300, 400], "log10_rate_constant_cm3_per_molecule_and_s": {"ωB97M-V": [-9.2, -9.2, -9.2, -9.1], "PW6B95-D3(BJ)": [-9.2, -9.2, -9.2, -9.1], "PBE0-D3(BJ)": [-9.2, -9.2, -9.2, -9.1], "r²SCAN-D4": [-9.2, -9.2, -9.2, -9.1], "CCSD(T)": [-9.2, -9.2, -9.2, -9.1], "range": [0.0, 0.0, 0.0, 0.0]}, "ωB97M-V_log10_chance_per_collision": [0.0, 0.0, 0.0, 0.0], "ωB97M-V_limited_at_300_°C_by": "the reactants' meeting, so this is only a ceiling, and the need to line up can make the real rate far lower", "ωB97M-V_tunnelling_factor_at_the_highest_saddle": [1.0, 1.0, 1.0, 1.0]}, "doubts": ["A single product has to lose its energy in collisions, so at a reactor's low pressure the rate can be far lower, or the product may fall apart in another way.", "Some of these results are doubtful; see the notes after them."], "notes_on_the_results": {"doubts": ["Its highest saddle lies below the free reactants in electronic energy, where transition-state theory overstates the rate."]}, "run_times": ["search over shapes, conformers and spins, with the learned potential OrbMol-v2, 3 runs (5 to 20 atoms): 9 to 111 s each on 4 vCPUs (AMD EPYC, Intel Xeon).", "ωB97X-D3(BJ) relaxations and vibrations, and single points in four functionals, in PySCF, 2 runs (15 to 20 atoms): 2,078 to 3,710 s each on 8 vCPUs (AMD EPYC).", "ωB97X-D3(BJ) relaxations and vibrations, and single points in four functionals, in PySCF (5 atoms): 15 s on 4 vCPUs (AMD EPYC).", "search for a reaction's path, with the learned potential OrbMol-v2 (20 atoms): 561 s on 16 vCPUs (AMD EPYC).", "ωB97X-D3(BJ) single points along a path, in PySCF (20 atoms): 831 s on 8 vCPUs (AMD EPYC).", "ωB97X-D3(BJ) saddle search and vibrations, and single points in four functionals, in PySCF (20 atoms): 1,517 s on 8 vCPUs (AMD EPYC).", "ωB97X-D3(BJ) relaxation of a complex, its vibrations, and single points in four functionals, in PySCF (20 atoms): 1,912 s on 8 vCPUs (AMD EPYC).", "CCSD(T) in a triple-zeta basis, and MP2 in that and a quadruple-zeta one, in PySCF, 3 runs (15 to 20 atoms): 4,053 to 9,972 s each on 32 vCPUs (AMD EPYC, Intel Xeon).", "CCSD(T) in a triple-zeta basis, and MP2 in that and a quadruple-zeta one, in PySCF (5 atoms): 7 s on 4 vCPUs (AMD EPYC).", "ωB97X-D3(BJ) relaxations and vibrations, and single points in four functionals, in PySCF (20 atoms): 961 s on 16 vCPUs (AMD EPYC)."]}